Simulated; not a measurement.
{"formula": "Ca2As2O7", "space_group": "P-1", "property": "Bader charges", "method": {"name": "r²SCAN, with Bader's analysis of the density", "program": "our DFT code", "known_error": "In our tests on over 100 crystals, our DFT code's and VASP's mean charges of an element differed by 0.01 e in the median, and by about 0.3 e at most, in perchlorates, where our DFT code's match a calculation with all the electrons."}, "notes": ["Sites are numbered by element in the order of the structure's list, and are given only where an element's atoms differ by 0.05 e or more.", "A Bader charge is not an oxidation state: in a salt it's usually smaller, and in an alloy it also counts how the atoms share the space.", "Our own script averages the atoms' charges, and gives any maximum of the density on a bond between two like atoms of a non-metal or metalloid to those atoms.", "The remaining notes are on the crystal's structure and ground state.", "The gap in r²SCAN is typically 20 to 30% too narrow, by our tests."], "structure": {"cell": {"a": 6.636, "b": 6.97, "c": 6.996, "alpha": 85.73, "beta": 63.06, "gamma": 82.4}, "sites": [["Ca", "2i", 0.2352, 0.4444, 0.241], ["Ca", "2i", 0.2445, 0.8441, 0.8423], ["As", "2i", 0.2319, 0.9373, 0.3537], ["As", "2i", 0.2975, 0.3376, 0.7416], ["O", "2i", 0.05, 0.9134, 0.6272], ["O", "2i", 0.1475, 0.1819, 0.9319], ["O", "2i", 0.16, 0.4487, 0.6063], ["O", "2i", 0.2495, 0.7773, 0.1807], ["O", "2i", 0.3603, 0.5085, 0.8614], ["O", "2i", 0.3781, 0.1281, 0.2586], ["O", "2i", 0.4539, 0.7911, 0.4351]], "relaxed_in": "r²SCAN", "starting_structure": "a guess, made by putting other elements into another crystal's structure, and relaxing or resizing it with learned potentials"}, "values": {"mean_charges_e": {"Ca": 1.66, "As": 2.83, "O": -1.28}, "charges_of_unlike_sites_e": {"O1": -1.24, "O2": -1.3, "O3": -1.3, "O4": -1.27, "O5": -1.33, "O6": -1.28, "O7": -1.26}, "mean_basin_volumes_Å3": {"Ca": 11.9, "As": 7.4, "O": 14.9}}, "ground_state": {"method": "r²SCAN", "program": "our DFT code", "energy_above_hull_meV_per_atom": 0, "magnetic_order": "none"}, "run_times": {"this_property": ["Our DFT code, r²SCAN single point with Bader charges (22 atoms, 150 k-points): 19 s on 16 vCPUs (AMD EPYC)."]}}